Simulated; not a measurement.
{"formula": "Li3As11", "space_group": "Cm", "property": "effective masses", "method": {"name": "r²SCAN without spin–orbit coupling or phonons, as the bare bands' conductivity masses, averaged over each edge's carriers at 300 K", "program": "The DFT code and BoltzTraP2 26.3.1", "known_error": "In our tests against HSE06 with spin–orbit coupling, r²SCAN's mean masses were 8% off for the electrons of 12 semiconductors and 13% off for the holes of nine, which were mostly too light."}, "notes": ["A carrier's mass is the harmonic mean over directions.", "The distance to the next band is the least at one k-point, among the states within 0.1 eV of the edge.", "Coordinates of k are in the reciprocal axes of the conventional cell."], "values": {"electron_mass_mₑ": 0.31, "electron_masses_by_direction_mₑ": {"at 2° from a": 0.27, "at 2° from the normal to the ab plane": 0.28, "along b": 0.41}, "electron_density_of_states_mass_mₑ": 0.29, "effective_density_of_conduction_states_at_300_K_per_cm3": 4e+18, "conduction_bottom_at": "zone-boundary point k = (0, 0, 0.5)", "distance_to_the_next_conduction_band_eV": 0.56, "hole_mass_mₑ": 0.66, "hole_masses_by_direction_mₑ": {"at 11° from the normal to the ab plane": 0.46, "at 11° from a": 0.72, "along b": 0.98}, "hole_density_of_states_mass_mₑ": 0.64, "effective_density_of_valence_states_at_300_K_per_cm3": 1.3e+19, "valence_top_at": "Γ", "distance_to_the_next_valence_band_eV": 0.44}, "structure": {"cell": {"a": 14.117, "b": 8.003, "c": 7.106, "beta": 119.79}, "sites": [["Li", "2a", 0, 0, 0], ["Li", "2a", 0.2987, 0, 0.7739], ["Li", "2a", 0.6034, 0, 0.3706], ["As", "2a", 0.1047, 0, 0.4206], ["As", "2a", 0.5086, 0, 0.9373], ["As", "2a", 0.786, 0, 0.771], ["As", "4b", 0.0132, 0.2386, 0.4627], ["As", "4b", 0.0692, 0.2446, 0.8516], ["As", "4b", 0.2622, 0.2648, 0.9548], ["As", "4b", 0.3238, 0.3452, 0.3295]], "relaxed_in": "r²SCAN", "starting_structure": "a guess, made by putting other elements into another crystal's structure, and relaxing or resizing it with learned potentials"}, "ground_state": {"method": "r²SCAN", "program": "dft", "energy_above_hull_meV_per_atom": 0, "magnetic_order": "none"}, "notes_on_the_results": {"notes": ["The remaining notes are on the crystal's structure and ground state.", "At its size, the gap in r²SCAN is typically 20 to 40% too narrow, by our tests, and can be under half the real one."]}, "run_times": {"this_property": ["r²SCAN single point with band energies, 6 runs (14 atoms, 72 k-points): from 12 s (bands at 46 k-points) to 47 s (bands at 320 k-points) on 16 vCPUs, summing to 3.9 min.", "BoltzTraP2, band interpolation and Boltzmann transport (14 atoms, 2 bands, 682 irreducible k-points): 16 s on 4 vCPUs (AMD EPYC).", "Together these used 63 vCPU-minutes."]}}